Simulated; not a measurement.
{"property": "local vibrational modes of a defect", "host": "monoclinic ZrO₂", "formula": "ZrO2", "defect": "Ga on a site of Zr paired with N on a site of O", "symbol": "Ga_Zr–N_O", "charge": "+4", "space_group_of_the_host": "P2_1/c", "series": ["Local modes of N on a site of O paired with another defect, in monoclinic ZrO₂", "Local modes of Ga_Zr–N_O in monoclinic ZrO₂, by charge", "Local modes of Ga_Zr–N_O(+4) across hosts"], "method": "Every value is calculated by DFT, and not measured, in the plane-wave PAW program VASP 6.6.1, and is in the meta-GGA r²SCAN unless it's under another method's name. The cell has 72 sites, on the lattice of r²SCAN in our DFT code, with one mean-value k-point, a cutoff of 500 eV and the PAW files Ga_d_GW, N_GW_new, O_GW_new and Zr_sv_GW. Its charge has a uniform background, and its forces no correction for that. Each run began with a rough one in PBEsol, from neutral atoms, whose mismatch in charge can set off a BRMIX warning there. The form and spin that it starts from were the lowest at this charge in HSE06, in a search of many sites, shapes and spins in our DFT code, on an earlier build, in which this charge is stable for some Fermi levels. That leaves out states whose carrier spreads into the host's bands. Such a search misses a lower form in about 4% of cases. r²SCAN relaxed that start, and moved the light atom (N#1) by ±0.02 Å along three axes. The other force constants began as the perfect supercell's in r²SCAN, with guessed springs for new bonds. Those that a local mode needs were then calculated, by further moves along it, until at least 95% of it lay along calculated moves. That analysis is by our own code. To compare methods, the screened hybrid HSE06 and the GGAs PBEsol and RPBE were each set to relax the defect in that cell, and to move it there along the highest of those modes, up to three (only the highest of a degenerate set), allowing for a small change in their shape. All keep that one lattice. Each method's own would change its values. There is no dispersion term, spin–orbit coupling, temperature or zero-point expansion of the lattice.", "lab_check": "For modes of heavier atoms, r²SCAN passed a check against 45 measured lines in semiconductors, with none in an oxide. It found no mode for one. Its harmonic values of the rest were 2.0% off on average and 9% at worst, and its changes between defects in one host were 8% off, with the right sign in 269 of the 270 that were over 3%. HSE06 was about 2% off, and PBEsol and RPBE 3 to 4% too low. Over both H and heavier atoms, 45 isotope shifts were 4.6% off. Most of the measured lines were read in abstracts, reviews and tables, and no mode in a gap of the host's bands was among them.", "known_error": "In 95 defects in oxides, nitrides and other crystals with wide gaps, a cell of about twice this size changed local modes by 0.5% on average and 2.6% at most, but for one that relaxed otherwise. A 2×2×2 k-mesh changed those of about 120 defects by 0.2% on average and 3% at most. Harder PAW files at 950 eV changed 115 defects' modes by 0.5% on average and 7% at most. Moving every atom changed three defects' by at most 0.2%. A mode near a band's edge can count as local in one cell and not in another, and one can be missed if it's weakly localised, above all in a gap, or if it lies mostly on a displaced neighbour. Under 1,000 cm⁻¹ HSE06's values, which come from its forces, are now and then rough. ", "definitions": "A local mode here lies outside the perfect crystal's phonon bands (over 1% above their top, or in a gap and 2.5% clear of them), and has at least 30% of its kinetic energy on the light atoms and their neighbours. The defect's other atoms may have modes of their own, which are given apart, and only where they were calculated and lie over 2% above the bands. The point group is that of the atoms within about 3 Å of the defect, to 0.05 Å. Modes that it makes degenerate are given as one, at their mean, since the cell's shape and its k-points can split them, and can lower the point group too. Wavenumbers are harmonic unless they're called anharmonic, and are for each element's commonest isotope. Whether a mode shows in infrared absorption or Raman scattering isn't calculated. A light atom's force constants and own wavenumbers are with every other atom held, along its three principal axes, and aren't lines of a spectrum. Its quartiles are those of the wavenumbers among which its kinetic energy along that axis is shared once all atoms move. Inside the host's bands these are rough, since they rest mostly on the perfect crystal's force constants, and are no sharp lines. A small v is a vacancy.", "notes": ["In the search r²SCAN preferred a somewhat different structure, so in r²SCAN this one may be metastable."], "structure_in_r²SCAN": {"shape": "One Ga lies between the sites, with 4 O at 1.87 to 1.95 Å, 1 N at 2.00 Å and 1 Zr at 2.88 Å. One N lies between the sites, with 2 O at 1.23 to 1.26 Å and 1 Ga at 2.00 Å. A 7-fold site of Zr is empty, 1.01 Å from the Ga and 1.07 Å from the N. A 3-fold site of O is empty, 2.90 Å from the Ga and 2.02 Å from the N. The two empty sites are 2.07 Å apart. Those two atoms are 2.00 Å apart.", "point_group": "C1", "atoms_Å": {"N#1": "0.000 0.000 0.000", "O#2": "-0.595 -0.607 0.885", "O#3": "-0.316 -0.233 -1.196", "Ga#4": "1.758 0.859 0.408"}, "largest_force_left_eV/Å": 0.008}, "electrons_in_r²SCAN": {"net_spin_μB": 0, "least_gap_within_one_spin_at_the_k_point_eV": 1.3, "energies_of_other_net_spins_above_it_unrelaxed_eV": {"2 μB": 1.77}}, "top_of_the_host's_phonon_bands_in_r²SCAN": "806 cm⁻¹, from the force constants of a perfect cell of 144 sites. Those lack the long-range field of the longest longitudinal optical waves, which may lie higher, or in a gap. Without that field a gap among the optical bands can also close, and a mode in it then isn't listed.", "local_modes": [{"r²SCAN_wavenumber_cm⁻¹": 1455, "degeneracy": 1, "lies": "81% above the host's phonon bands", "motion": "It mainly stretches O#2–N#1.", "shares_of_its_kinetic_energy": {"N#1": 0.57, "O#2": 0.42}, "moves_for_a_longest_of_1": {"N#1": "0.63 0.58 -0.52", "O#2": "-0.45 -0.43 0.52", "O#3": "-0.06 -0.05 -0.06"}, "changes_of_bonds_with_those_moves": {"N#1–O#2": 1.77, "N#1–O#3": -0.15, "N#1–Ga#4": -0.71}, "isotopes_in_r²SCAN": [{"change": "¹⁵N in place of ¹⁴N at N#1", "wavenumber_cm⁻¹": 1428, "shift_cm⁻¹": -27.6}, {"change": "¹⁸O in place of ¹⁶O at O#2", "wavenumber_cm⁻¹": 1421, "shift_cm⁻¹": -34.2}], "by_method_cm⁻¹": {"r²SCAN": 1455, "HSE06": 1576, "PBEsol": 1420, "RPBE": 1405}, "methods'_range_as_%_of_their_mean": 11.7}, {"r²SCAN_wavenumber_cm⁻¹": 1319, "degeneracy": 1, "lies": "64% above the host's phonon bands", "motion": "It mainly stretches O#3–N#1.", "shares_of_its_kinetic_energy": {"N#1": 0.62, "O#3": 0.37}, "moves_for_a_longest_of_1": {"N#1": "0.39 0.25 0.89", "O#2": "-0.05 -0.04 -0.08", "O#3": "-0.25 -0.17 -0.66"}, "changes_of_bonds_with_those_moves": {"N#1–O#2": -0.34, "N#1–O#3": 1.71, "N#1–Ga#4": -0.65}, "isotopes_in_r²SCAN": [{"change": "¹⁵N in place of ¹⁴N at N#1", "wavenumber_cm⁻¹": 1292, "shift_cm⁻¹": -27.2}, {"change": "¹⁸O in place of ¹⁶O at O#3", "wavenumber_cm⁻¹": 1292, "shift_cm⁻¹": -27.1}], "by_method_cm⁻¹": {"r²SCAN": 1319, "HSE06": 1421, "PBEsol": 1305, "RPBE": 1276}, "methods'_range_as_%_of_their_mean": 10.9}, {"r²SCAN_wavenumber_cm⁻¹": 840, "degeneracy": 1, "lies": "4% above the host's phonon bands, but so near them that the longest longitudinal optical waves, which the cell lacks, may reach it", "shares_of_its_kinetic_energy": {"O#2": 0.41, "O#3": 0.37, "N#1": 0.2}, "moves_for_a_longest_of_1": {"N#1": "-0.66 -0.34 -0.11", "O#2": "0.15 -0.05 0.99", "O#3": "0.28 0.21 -0.88", "Ga#4": "0.04 0.03 0.01"}, "changes_of_bonds_with_those_moves": {"N#1–O#2": 0.26, "N#1–O#3": 0.39, "N#1–Ga#4": 0.8}, "isotopes_in_r²SCAN": [{"change": "¹⁵N in place of ¹⁴N at N#1", "wavenumber_cm⁻¹": 834, "shift_cm⁻¹": -6.0}], "by_method_cm⁻¹": {"r²SCAN": 840, "HSE06": 864, "PBEsol": 813, "RPBE": 807}, "methods'_range_as_%_of_their_mean": 6.9}], "light_atoms_in_r²SCAN": [{"atom": "N#1", "neighbours_Å": {"O#2": 1.227, "O#3": 1.259, "Ga#4": 1.998}, "principal_axes": [{"axis": "0.63 0.56 -0.54", "force_constant_eV/Å²": 68.2, "own_wavenumber_cm⁻¹": 1151, "quartiles_cm⁻¹": [410, 1460, 1460]}, {"axis": "-0.46 -0.29 -0.84", "force_constant_eV/Å²": 59.3, "own_wavenumber_cm⁻¹": 1073, "quartiles_cm⁻¹": [360, 1320, 1320]}, {"axis": "0.63 -0.78 -0.07", "force_constant_eV/Å²": 8.13, "own_wavenumber_cm⁻¹": 397, "quartiles_cm⁻¹": [290, 420, 450]}]}], "bonds_by_method_Å": {"mean from N#1 to O#2 and O#3": {"r²SCAN": 1.243, "HSE06": 1.229, "PBEsol": 1.249, "RPBE": 1.255}}, "host_crystal": {"primitive_cell_Å": ["5.1534 0.0000 -0.0098", "0.0000 5.2249 0.0000", "-0.8617 0.0000 5.2606"], "supercell_matrices": {"72 sites": [[-1, 1, 1], [-1, -1, 1], [1, 0, 2]]}}, "run_times": ["r²SCAN relaxation, force constants and local modes, in VASP, in the small cell (72 atoms): 5,419 s on 16 vCPUs (AMD EPYC).", "HSE06 relaxation and displacements, in VASP, in the small cell (72 atoms): 7,200 s on 32 vCPUs (AMD EPYC).", "PBEsol relaxation and displacements, in VASP, in the small cell (72 atoms): 923 s on 16 vCPUs (AMD EPYC).", "RPBE relaxation and displacements, in VASP, in the small cell (72 atoms): 1,566 s on 16 vCPUs (Intel Xeon).", "r²SCAN single point at another spin, in VASP, in the small cell (72 atoms): 192 s on 16 vCPUs (AMD EPYC)."]}